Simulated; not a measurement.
{"formula": "Na4SiS4", "space_group": "P-42_1c", "property": "Bader charges", "method": {"name": "r²SCAN, with Bader's analysis of the density", "program": "our DFT code", "known_error": "In our tests on over 100 crystals, our DFT code's and VASP's mean charges of an element differed by 0.01 e in the median, and by about 0.3 e at most, in perchlorates, where our DFT code's match a calculation with all the electrons."}, "notes": ["A Bader charge is not an oxidation state: in a salt it's usually smaller, and in an alloy it also counts how the atoms share the space.", "Our own script averages the atoms' charges, and gives any maximum of the density on a bond between two like atoms of a non-metal or metalloid to those atoms.", "The remaining notes are on the crystal's structure and ground state.", "The gap in r²SCAN is typically 20 to 30% too narrow, by our tests."], "caution": "The crystal's structure or ground state is in some doubt; see the notes after the results.", "structure": {"cell": {"a": 7.64, "c": 6.801}, "sites": [["Na", "8e", 0.0911, 0.2998, 0.4703], ["Si", "2a", 0, 0, 0], ["S", "8e", 0.0839, 0.7829, 0.8237]], "relaxed_in": "r²SCAN", "starting_structure": "a guess, made by putting other elements into another crystal's structure, and relaxing or resizing it with learned potentials"}, "values": {"mean_charges_e": {"Na": 0.85, "Si": 2.68, "S": -1.52}, "mean_basin_volumes_Å3": {"Na": 10.1, "Si": 5.9, "S": 38.0}}, "ground_state": {"method": "r²SCAN", "program": "our DFT code", "energy_above_hull_meV_per_atom": 9, "magnetic_order": "none"}, "notes_on_the_results": {"notes": ["The remaining notes are on the crystal's structure and ground state.", "The crystal lies 9 meV per atom above another structure of this formula, one built by analogy with a form of Na₄SiSe₄, in space group Pnma."]}, "run_times": {"this_property": ["Our DFT code, r²SCAN single point with Bader charges (18 atoms, 96 k-points): 17 s on 4 vCPUs (AMD EPYC)."]}}